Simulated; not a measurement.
{"property": "energy of a planar fault", "host": "NbC", "host_structure": "rock-salt", "fault": "coherent twin boundary through the cations on (1 1 1)", "series": ["The coherent twin boundary through the cations on (1 1 1) in rock-salt crystals", "Planar faults in rock-salt NbC"], "definition": "The energy is the excess over the perfect crystal, for each unit of the fault's area. The crystal is mirrored across the boundary.", "method": "r²SCAN, with plane waves and PAW, in a periodic cell of 56 atoms with no vacuum, and two boundaries in its 36 Å. The learned potential PET-MAD relaxed 4 shaken starts, and 4 in cells doubled in the plane. r²SCAN relaxed the ideal structure, the potential's lowest and a shake of the best, with the atoms and the cell's third vector free. No atom was added or removed. The plane waves faded out smoothly about a cutoff of 390 eV, with Gaussian smearing of 0.2 eV, and energies are taken to zero width. It was relaxed on 7×13×1 k-points, and its energy is on 13×26×3. The DFT code's search for lower electronic states ran on each final structure, on the coarser mesh, and included magnetic ones. PBEsol, RPBE and LDA repeated it as single points on r²SCAN's structures, at 390, 390 and 390 eV. The structures were scaled by 0.993 for PBEsol, 1.005 for RPBE and 0.988 for LDA, which brings the pure host to that functional's own volume. There is no spin–orbit coupling, and no vibration or temperature. Neighbours are listed out to 2.73 Å, or to 1.22 times the nearest one's distance if that is more.", "known_errors": "Boundaries of this sort haven't been checked against measurements. Cells half as long again moved 14 faults' energies by 1.2 mJ/m² (0.5%) on average, and at most by 9 (2.5%). A search with about three times the starts changed none of 19 boundaries drawn at random. A metal's expansion is an estimate, corrected by the finer mesh's stress and a guessed stiffness, and can differ by 0.05 Å from its relaxed structure's.", "fault_energy_mJ_per_m2": {"r2SCAN": 191, "PBEsol": 170, "RPBE": 183, "LDA": 165}, "agreement": "The methods agree on the sign. They span 26, or 15% of their mean size.", "at_the_fault_r2SCAN": {"energy_for_each_cell_of_the_plane_meV": 207.7, "area_of_that_cell_ang2": 17.4, "on_the_coarser_mesh_mJ_per_m2": 233, "expansion_along_the_normal_ang": 0.04, "nearest_inequivalent_atoms": [{"element": "Nb", "height_ang": -5.21, "neighbours_ang": "3 C at 2.233, 3 C at 2.257", "bader_charge_e": 1.83}, {"element": "C", "height_ang": -3.89, "neighbours_ang": "3 Nb at 2.240, 3 Nb at 2.257", "bader_charge_e": -1.84}, {"element": "Nb", "height_ang": -2.6, "neighbours_ang": "3 C at 2.223, 3 C at 2.240", "bader_charge_e": 1.9}, {"element": "C", "height_ang": -1.34, "neighbours_ang": "3 Nb at 2.223, 3 Nb at 2.266, 1 C at 2.673", "bader_charge_e": -1.81}, {"element": "Nb", "height_ang": 0.0, "neighbours_ang": "6 C at 2.266", "bader_charge_e": 1.68}]}, "starts_on_the_coarser_mesh_r2SCAN": [{"start": "the ideal structure", "atoms": 28, "energy_mJ_per_m2": 243, "sideways_move_from_the_ideal_ang": 0.0}, {"start": "the potential's lowest", "atoms": 28, "energy_mJ_per_m2": 243, "sideways_move_from_the_ideal_ang": 0.0}, {"start": "the potential's lowest", "atoms": 56, "energy_mJ_per_m2": 233, "sideways_move_from_the_ideal_ang": 0.0, "ended": "as the one given"}, {"start": "a shake of the best", "atoms": 56, "energy_mJ_per_m2": 233, "sideways_move_from_the_ideal_ang": 0.0}], "perfect_crystal_r2SCAN": {"space_group": "Fm-3m (225)", "unstrained_cell_to_which_the_indices_refer": {"a_ang": 4.482, "b_ang": 4.482, "c_ang": 4.482, "alpha": 90.0, "beta": 90.0, "gamma": 90.0}, "bulk_modulus_at_fixed_shape_and_sites_GPa": 311, "atoms": [{"element": "C", "neighbours_ang": "6 Nb at 2.241", "bader_charge_e": -1.85}, {"element": "Nb", "neighbours_ang": "6 C at 2.241", "bader_charge_e": 1.85}]}, "structure_r2SCAN": {"space_group": "P6_3/mmc (194)", "cell_ang": [[6.338, 0.0, 0.0], [1.585, 2.745, 0.0], [0.0, 0.0, 36.314]], "atoms_ang": ["C -0.005 0.008 -0.040", "Nb 1.580 0.923 1.266", "C 3.164 1.838 2.545", "Nb -0.005 0.008 3.826", "C 1.580 0.923 5.148", "Nb 3.165 1.838 6.440", "C -0.005 0.008 7.702", "Nb 1.580 0.923 9.039", "C -0.005 0.008 10.375", "Nb 3.165 1.838 11.637", "C 1.580 0.923 12.930", "Nb -0.005 0.008 14.252", "C 3.164 1.838 15.532", "Nb 1.580 0.923 16.811", "C -0.005 0.008 18.117", "Nb 3.164 1.838 19.423", "C 1.579 0.923 20.702", "Nb -0.006 0.009 21.983", "C 3.163 1.838 23.305", "Nb 1.579 0.924 24.597", "C -0.006 0.009 25.860", "Nb 3.163 1.838 27.196", "C -0.006 0.009 28.532", "Nb 1.579 0.924 29.794", "C 3.163 1.838 31.087", "Nb -0.006 0.009 32.409", "C 1.579 0.923 33.689", "Nb 3.164 1.838 34.968", "C 3.164 0.008 -0.040", "Nb 4.749 0.923 1.266", "C 6.333 1.838 2.545", "Nb 3.164 0.008 3.826", "C 4.749 0.923 5.148", "Nb 6.334 1.838 6.440", "C 3.165 0.008 7.702", "Nb 4.749 0.923 9.039", "C 3.165 0.008 10.375", "Nb 6.334 1.838 11.637", "C 4.749 0.923 12.930", "Nb 3.164 0.008 14.252", "C 6.333 1.838 15.532", "Nb 4.749 0.923 16.811", "C 3.164 0.008 18.117", "Nb 6.333 1.838 19.423", "C 4.748 0.923 20.702", "Nb 3.164 0.009 21.983", "C 6.332 1.838 23.305", "Nb 4.748 0.924 24.597", "C 3.163 0.009 25.860", "Nb 6.332 1.838 27.196", "C 3.163 0.009 28.532", "Nb 4.748 0.924 29.794", "C 6.332 1.838 31.087", "Nb 3.164 0.009 32.409", "C 4.748 0.923 33.689", "Nb 6.333 1.838 34.968"]}, "run_times": ["r²SCAN relaxation of the perfect crystal, in the DFT code (2 atoms): 14 s on 8 vCPUs (AMD EPYC).", "a search of a boundary's structures on the learned potential PET-MAD (28 atoms): 56 s on 16 vCPUs (AMD EPYC).", "r²SCAN relaxation of a fault, with single points of it and of the perfect crystal, in the DFT code (56 atoms): 1,549 s on 16 vCPUs (Intel Xeon).", "PBEsol search for the perfect crystal's volume, in the DFT code (2 atoms): 15 s on 8 vCPUs (AMD EPYC 9755).", "PBEsol single points on r²SCAN's structures, in the DFT code (28 atoms): 418 s on 16 vCPUs (AMD EPYC 9755).", "RPBE search for the perfect crystal's volume, in the DFT code (2 atoms): 9 s on 8 vCPUs (AMD EPYC 9755).", "RPBE single points on r²SCAN's structures, in the DFT code (28 atoms): 602 s on 16 vCPUs (AMD EPYC 9755).", "LDA search for the perfect crystal's volume, in the DFT code (2 atoms): 8 s on 8 vCPUs (AMD EPYC 9755).", "LDA single points on r²SCAN's structures, in the DFT code (28 atoms): 352 s on 16 vCPUs (AMD EPYC 9755)."]}